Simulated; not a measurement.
{"series": "Adsorption of compounds of Ru on bare β-Ga₂O₃(010)", "what_changes": "the ligands", "about": "These values are gathered from the members' own records, and the series may have further members that aren't given here. A pair of members is compared in the methods that have both. The methods disagree on it if two put it in opposite orders, each by more than any stated margin, and it's otherwise too close to tell if one is within that margin. Signs are counted likewise. A percentage is null where the mean size is within the margin. Agreement between methods doesn't show that they're right.", "quantities": [{"quantity": "adsorption energy, in eV", "methods_and_checks": ["Plane-wave PAW DFT, with one adsorbate in a periodic slab's cell. A learned potential proposed the poses, r²SCAN+rVV10 relaxed the best, and the other functionals took its lowest structure, which they relaxed again on metals and left as it was elsewhere, so another form may be lower in them. Each value is for the lowest structure found in which the adsorbate stays whole, counted from the clean slab and the free adsorbate, and is negative for binding. A member that reacted in every start, or in effect in its lowest structure, is missing. Reactions weren't searched for and no barrier was calculated, so a member with no remark on a lower product may be only metastable too. Members can also differ in their cell, as each one's coverage shows, and unlike surfaces in their slab's thickness and in how fully they're ended."], "members": [{"member": "RuO4", "note": "0.7 per nm²; O bonded to the surface's Ga at 1.91 Å; counted from a metastable form of the clean slab; its class is unchecked against measurements; its own record has a doubt", "r²SCAN+rVV10": -1.91, "rev-vdW-DF2": -1.44, "RPBE-D3": -1.17, "HSE06-D3": -1.45}, {"member": "RuCp2", "note": "0.7 per nm²; Ru bonded to the surface's Ga at 2.91 Å; counted from a metastable form of the clean slab; its class is unchecked against measurements", "r²SCAN+rVV10": -1.26, "rev-vdW-DF2": -0.98, "RPBE-D3": -0.95, "HSE06-D3": -1.23, "ωB97M-V": -1.22}, {"member": "Ru(EtCp)2", "note": "0.7 per nm²; C bonded to the surface's Ga at 2.21 Å; counted from a metastable form of the clean slab; its class is unchecked against measurements", "r²SCAN+rVV10": -1.67, "rev-vdW-DF2": -1.31, "RPBE-D3": -1.2, "HSE06-D3": -1.63, "ωB97M-V": -1.6}], "agreement": {"margin": 0.05, "all methods": {"on_each_member's_sign": {"agree": 3, "disagree": 0}, "on_each_pair's_order": {"agree": 2, "disagree": 1}}, "rev-vdW-DF2 against r²SCAN+rVV10": {"on_each_member's_sign": {"agree": 3, "disagree": 0}, "on_each_pair's_order": {"agree": 3, "disagree": 0}, "mean_difference": 0.37, "mean_absolute_difference_as_percent_of_the_mean_size": 22.9, "mean_absolute_difference_in_changes_between_members_as_percent_of_their_mean_size": 29.2}, "RPBE-D3 against r²SCAN+rVV10": {"on_each_member's_sign": {"agree": 3, "disagree": 0}, "on_each_pair's_order": {"agree": 2, "disagree": 0, "too_close_to_tell": 1}, "mean_difference": 0.507, "mean_absolute_difference_as_percent_of_the_mean_size": 31.4, "mean_absolute_difference_in_changes_between_members_as_percent_of_their_mean_size": 66.2}, "HSE06-D3 against r²SCAN+rVV10": {"on_each_member's_sign": {"agree": 3, "disagree": 0}, "on_each_pair's_order": {"agree": 2, "disagree": 1}, "mean_difference": 0.177, "mean_absolute_difference_as_percent_of_the_mean_size": 11.0, "mean_absolute_difference_in_changes_between_members_as_percent_of_their_mean_size": 66.2}, "ωB97M-V against r²SCAN+rVV10": {"on_each_member's_sign": {"agree": 2, "disagree": 0}, "on_each_pair's_order": {"agree": 1, "disagree": 0}, "mean_difference": 0.055, "mean_absolute_difference_as_percent_of_the_mean_size": 3.8, "mean_absolute_difference_in_changes_between_members_as_percent_of_their_mean_size": 7.3}}}]}